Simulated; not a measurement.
{"series": "Wet etching by two HF, with 3 further water molecules: B–OSi(OH)₃, with OH or F on the centre", "what_changes": "the number of F groups on the centre", "about": "These values are gathered from the members' own records, and the series may have further members that aren't given here. A pair of members is compared in the methods that have both. The methods disagree on it if two put it in opposite orders, each by more than any stated margin, and it's otherwise too close to tell if one is within that margin. Signs are counted likewise. A percentage is null where the mean size is within the margin. Agreement between methods doesn't show that they're right.", "quantities": [{"quantity": "the free-energy barrier at 25 °C, in kJ/mol, as the largest rise from the separate reactants, their complex or an intermediate", "methods_and_checks": ["Each cluster is a free molecule, whose name gives the bond that breaks after a dash, or as atoms 1 and 2 of its SMILES, and one step's rate isn't a film's etch rate. The functionals' values are def2-TZVPD single points by PySCF 2.15.1, in SMD water unless another continuum is named, on B3LYP-D4's structures, which a learned potential proposed, and with B3LYP-D4's vibrations. Any CCSD(T) is Psi4 1.11's DLPNO, with MP2's correction to the basis limit and ωB97M-V's solvation. The separate reactants are the cluster alone, and the etchant with its waters, each at 1 mol/L but for water, which is pure. Every method's barrier is along the path whose top is the lowest found by ωB97M-V, though it may start from a minimum beside that path, and every method's highest free energy is on that same path, which needn't be the lowest by the other methods. These calculations missed their check against measurements. ωB97M-V's barriers are 13 kJ/mol (17%) off on average for molecules in water, and order 49 of 53 clearly different pairs rightly, but its differences are about as far off as the measured ones are large. Against films' etch rates it's 27 kJ/mol (30%) off for Si, Ge and their compounds, and 44 (54%) too low for metals' oxides. It orders only 24 of 35 clear pairs of films rightly, and wrongly makes nitride faster than silica in dilute HF, and Ge slower than Si in H₂O₂.", "The etchant's parts start together, and the cost of bringing them together from a dilute bath is left out."], "members": [{"member": "B(OH)₂–OSi(OH)₃", "note": "Associative. Its zero leaves out the coming together of HF and HF from a dilute bath, whose free energy is +4 kJ/mol by ωB97M-V at 1 mol/L, from three waters round each.", "ωB97M-V": 47.6, "PBE0-D3(BJ)": 47.3, "r²SCAN-D4": 38.5, "LC-ωPBE-D3(BJ)": 50.5, "ωB97M-V in C-PCM": 50.9}, {"member": "B(OH)F–OSi(OH)₃", "note": "Associative. Its zero leaves out the coming together of HF and HF from a dilute bath, whose free energy is +4 kJ/mol by ωB97M-V at 1 mol/L, from three waters round each. Its record lists a doubt.", "ωB97M-V": 41.0, "PBE0-D3(BJ)": 43.1, "r²SCAN-D4": 45.2, "LC-ωPBE-D3(BJ)": 47.5, "ωB97M-V in C-PCM": 49.2}, {"member": "BF₂–OSi(OH)₃", "note": "Associative. Its zero leaves out the coming together of HF and HF from a dilute bath, whose free energy is +4 kJ/mol by ωB97M-V at 1 mol/L, from three waters round each. Its record lists a doubt.", "ωB97M-V": 76.8, "PBE0-D3(BJ)": 80.8, "r²SCAN-D4": 82.4, "LC-ωPBE-D3(BJ)": 83.4, "ωB97M-V in C-PCM": 82.3}], "agreement": {"margin": 4.0, "all methods": {"on_each_member's_sign": {"agree": 3, "disagree": 0}, "on_each_pair's_order": {"agree": 2, "disagree": 1}}, "PBE0-D3(BJ) against ωB97M-V": {"on_each_member's_sign": {"agree": 3, "disagree": 0}, "on_each_pair's_order": {"agree": 3, "disagree": 0}, "mean_difference": 1.93, "mean_absolute_difference_as_percent_of_the_mean_size": 3.9, "mean_absolute_difference_in_changes_between_members_as_percent_of_their_mean_size": 12.0}, "r²SCAN-D4 against ωB97M-V": {"on_each_member's_sign": {"agree": 3, "disagree": 0}, "on_each_pair's_order": {"agree": 2, "disagree": 1}, "mean_difference": 0.233, "mean_absolute_difference_as_percent_of_the_mean_size": 11.4, "mean_absolute_difference_in_changes_between_members_as_percent_of_their_mean_size": 41.1}, "LC-ωPBE-D3(BJ) against ωB97M-V": {"on_each_member's_sign": {"agree": 3, "disagree": 0}, "on_each_pair's_order": {"agree": 2, "disagree": 0, "too_close_to_tell": 1}, "mean_difference": 5.33, "mean_absolute_difference_as_percent_of_the_mean_size": 9.7, "mean_absolute_difference_in_changes_between_members_as_percent_of_their_mean_size": 10.3}, "ωB97M-V in C-PCM against ωB97M-V": {"on_each_member's_sign": {"agree": 3, "disagree": 0}, "on_each_pair's_order": {"agree": 2, "disagree": 0, "too_close_to_tell": 1}, "mean_difference": 5.67, "mean_absolute_difference_as_percent_of_the_mean_size": 10.3, "mean_absolute_difference_in_changes_between_members_as_percent_of_their_mean_size": 13.7}}}, {"quantity": "the path's highest free energy above the separate reactants at 25 °C, in kJ/mol", "methods_and_checks": ["Each cluster is a free molecule, whose name gives the bond that breaks after a dash, or as atoms 1 and 2 of its SMILES, and one step's rate isn't a film's etch rate. The functionals' values are def2-TZVPD single points by PySCF 2.15.1, in SMD water unless another continuum is named, on B3LYP-D4's structures, which a learned potential proposed, and with B3LYP-D4's vibrations. Any CCSD(T) is Psi4 1.11's DLPNO, with MP2's correction to the basis limit and ωB97M-V's solvation. The separate reactants are the cluster alone, and the etchant with its waters, each at 1 mol/L but for water, which is pure. Every method's barrier is along the path whose top is the lowest found by ωB97M-V, though it may start from a minimum beside that path, and every method's highest free energy is on that same path, which needn't be the lowest by the other methods. These calculations missed their check against measurements. ωB97M-V's barriers are 13 kJ/mol (17%) off on average for molecules in water, and order 49 of 53 clearly different pairs rightly, but its differences are about as far off as the measured ones are large. Against films' etch rates it's 27 kJ/mol (30%) off for Si, Ge and their compounds, and 44 (54%) too low for metals' oxides. It orders only 24 of 35 clear pairs of films rightly, and wrongly makes nitride faster than silica in dilute HF, and Ge slower than Si in H₂O₂.", "The etchant's parts start together, and the cost of bringing them together from a dilute bath is left out."], "members": [{"member": "B(OH)₂–OSi(OH)₃", "ωB97M-V": 47.6, "PBE0-D3(BJ)": 47.3, "r²SCAN-D4": 38.5, "LC-ωPBE-D3(BJ)": 50.5, "ωB97M-V in C-PCM": 50.9}, {"member": "B(OH)F–OSi(OH)₃", "ωB97M-V": 38.8, "PBE0-D3(BJ)": 41.1, "r²SCAN-D4": 30.6, "LC-ωPBE-D3(BJ)": 45.2, "ωB97M-V in C-PCM": 49.2}, {"member": "BF₂–OSi(OH)₃", "ωB97M-V": 40.7, "PBE0-D3(BJ)": 43.6, "r²SCAN-D4": 38.5, "LC-ωPBE-D3(BJ)": 46.9, "ωB97M-V in C-PCM": 53.1}], "agreement": {"margin": 4.0, "all methods": {"on_each_member's_sign": {"agree": 3, "disagree": 0}, "on_each_pair's_order": {"agree": 0, "disagree": 0, "too_close_to_tell": 3}}, "PBE0-D3(BJ) against ωB97M-V": {"on_each_member's_sign": {"agree": 3, "disagree": 0}, "on_each_pair's_order": {"agree": 1, "disagree": 0, "too_close_to_tell": 2}, "mean_difference": 1.63, "mean_absolute_difference_as_percent_of_the_mean_size": 4.3, "mean_absolute_difference_in_changes_between_members_as_percent_of_their_mean_size": 36.4}, "r²SCAN-D4 against ωB97M-V": {"on_each_member's_sign": {"agree": 3, "disagree": 0}, "on_each_pair's_order": {"agree": 1, "disagree": 0, "too_close_to_tell": 2}, "mean_difference": -6.5, "mean_absolute_difference_as_percent_of_the_mean_size": 15.3, "mean_absolute_difference_in_changes_between_members_as_percent_of_their_mean_size": 78.4}, "LC-ωPBE-D3(BJ) against ωB97M-V": {"on_each_member's_sign": {"agree": 3, "disagree": 0}, "on_each_pair's_order": {"agree": 1, "disagree": 0, "too_close_to_tell": 2}, "mean_difference": 5.17, "mean_absolute_difference_as_percent_of_the_mean_size": 12.2, "mean_absolute_difference_in_changes_between_members_as_percent_of_their_mean_size": 39.8}, "ωB97M-V in C-PCM against ωB97M-V": {"on_each_member's_sign": {"agree": 3, "disagree": 0}, "on_each_pair's_order": {"agree": 0, "disagree": 0, "too_close_to_tell": 3}, "mean_difference": 8.7, "mean_absolute_difference_as_percent_of_the_mean_size": 20.5, "mean_absolute_difference_in_changes_between_members_as_percent_of_their_mean_size": 103.4}}}]}